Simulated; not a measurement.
{"title": "V dissolved in NiSi₂", "series": ["Guests in NiSi₂, between the sites", "Guests in NiSi₂, on the Ni site", "Guests in NiSi₂, on the Si site", "V in silicides, between the sites", "V in silicides, on a metal's site", "V in silicides, on a non-metal's site"], "method": "Plane-wave PAW DFT in our DFT code, in a neutral periodic cell of the ideal crystal, of fixed size, at 0 K, with no zero-point energy or spin–orbit coupling. The learned potential PET-MAD-S 1.6 proposed starting structures, and gives none of the values. r²SCAN relaxed them with quicker settings: a 2×2×2 k-mesh, a smearing of 0.2 eV, coarser grids, larger cores for a host's late metals, and plane waves that fade out around 390 eV. r²SCAN's energies are single points at those structures, on a 5×5×5 mesh (interpolated from a coarser one) with that cutoff at 510 eV and a search for lower electronic and magnetic states, and are extrapolated from a smearing of 0.1 eV to none. PBEsol, RPBE and optB86b-vdW gave single points on the coarse mesh, with spin only where r²SCAN has moments and with those structures stretched to each one's own lattice, and take r²SCAN's correction for the mesh.", "definitions": "A solution energy is that of putting one guest atom in the crystal, and is positive where that costs energy. The guest comes from body-centred cubic V. A removed host atom goes to a reservoir at either of two limits. Each is where the host meets that pure element (face-centred cubic Ni; diamond-cubic Si) or, if that comes first, where the other element's vacancies cost nothing. Each method has its own limits, which are named as in r²SCAN. These are outer bounds, which ignore antisites, the host's other compounds and any that the guest would form. A relaxation volume is by how much the defect would swell a free crystal, from the cell's pressure. The strain energy is roughly what that swelling would take off the solution energy, and hasn't been taken off. A route's highest saddle includes the making of any vacancy, and so is its activation energy in equilibrium, along its easiest direction. Routes and sites that aren't listed aren't compared, and may be lower.", "known_errors": "These solution energies haven't been checked against measurements. Interstitials' barriers in compounds haven't been checked against measurements. In tests, a final mesh 1.6 times as dense moved 9 solution energies by 0.03 eV on average (0.9% of their size, and 0.06 eV at most). Cells of twice the size moved 15 solution energies by 0.05 eV on average (1.4% of their size, and 0.19 eV at most). VASP in our DFT code's place moved 9 solution energies by 0.01 eV on average (0.3% of their size, and 0.03 eV at most).", "doubts": ["Some of these results are doubtful; see the notes after them."], "host": {"name": "NiSi₂", "structure": "fluorite", "space_group": "Fm-3m (225)", "r²SCAN lattice constants, Å": [5.386, 5.386, 5.386], "r²SCAN bulk modulus, GPa": 161, "supercell": "192 sites, at least 15.23 Å from their images", "formation energy, eV per atom": {"r²SCAN": -0.35, "PBEsol": -0.45, "RPBE": -0.31, "optB86b-vdW": -0.33}, "r²SCAN mean Bader charges, e": {"Ni": -0.97, "Si": 0.49}, "r²SCAN chemical potentials, in eV from the pure elements'": {"Ni-rich (where Si vacancies cost nothing)": {"Ni": -0.71, "Si": -0.17}, "Si-rich": {"Ni": -1.05, "Si": 0.0}}}, "sites": {"on the Ni site": {"solution energy, eV": {"against pure Ni": {"r²SCAN": 1.12, "PBEsol": 1.38, "RPBE": 1.28, "optB86b-vdW": 1.3}, "Ni-rich (where Si vacancies cost nothing)": {"r²SCAN": 0.41, "PBEsol": 1.38, "RPBE": 1.28, "optB86b-vdW": 1.3}, "Si-rich": {"r²SCAN": 0.07, "PBEsol": 0.03, "RPBE": 0.34, "optB86b-vdW": 0.31}}, "agreement": "r²SCAN, PBEsol, RPBE and optB86b-vdW put its value against pure Ni from 1.12 to 1.38 eV, a spread of 23% of r²SCAN's value.", "in r²SCAN": {"guest's nearest atoms' distances, Å": {"Si": [2.4, 2.4, 2.4, 2.4, 2.4, 2.4, 2.4, 2.4]}, "guest's Bader charge, e": 0.67, "guest's Bader volume, Å³": 10.0, "guest's moment, μB": 1.08, "relaxation volume, Å³": 5.0, "guest's moment in the other methods, μB": {"PBEsol": 0.0, "RPBE": 0.84, "optB86b-vdW": 0.45}, "those distances in the perfect crystal, Å": {"Si": [2.33, 2.33, 2.33, 2.33, 2.33, 2.33, 2.33, 2.33]}, "guest's distance from the site, Å": 0.0, "largest move of a host atom, Å": 0.07, "strain energy of the fixed cell, eV": 0.01, "atoms around the guest (x y z from it, Å)": "Si -1.38 -1.38 -1.38; Si 1.38 1.38 1.38; Si -1.39 -1.39 1.38; Si -1.38 1.39 1.38; Si 1.39 -1.38 1.39; Si 1.38 -1.38 -1.39; Si -1.39 1.38 -1.39; Si 1.38 1.39 -1.38"}}, "on the Si site": {"solution energy, eV": {"against pure Si": {"r²SCAN": -0.04, "PBEsol": 0.54, "RPBE": 0.31, "optB86b-vdW": 0.35}, "Ni-rich (where Si vacancies cost nothing)": {"r²SCAN": -0.21, "PBEsol": -0.14, "RPBE": -0.16, "optB86b-vdW": -0.14}, "Si-rich": {"r²SCAN": -0.04, "PBEsol": 0.54, "RPBE": 0.31, "optB86b-vdW": 0.35}}, "agreement": "r²SCAN, PBEsol, RPBE and optB86b-vdW put its value against pure Si from -0.04 to 0.54 eV, and differ on its sign.", "in r²SCAN": {"guest's nearest atoms' distances, Å": {"Ni": [2.46, 2.46, 2.46, 2.46], "Si": [2.64, 2.64, 2.64, 2.64, 2.64, 2.65]}, "guest's Bader charge, e": 1.05, "guest's Bader volume, Å³": 10.5, "guest's moment, μB": 2.0, "relaxation volume, Å³": 0.6, "those distances in the perfect crystal, Å": {"Ni": [2.33, 2.33, 2.33, 2.33], "Si": [2.69, 2.69, 2.69, 2.69, 2.69, 2.69]}, "guest's distance from the site, Å": 0.0, "largest move of a host atom, Å": 0.13, "strain energy of the fixed cell, eV": 0.0, "atoms around the guest (x y z from it, Å)": "Ni -1.42 1.42 1.42; Ni 1.42 -1.42 1.42; Ni -1.42 -1.42 -1.42; Ni 1.42 1.42 -1.42; Si 0.00 0.00 -2.64; Si 0.00 -2.64 0.00; Si 2.64 0.00 0.00; Si -2.64 0.00 0.00; Si 0.00 2.64 0.00; Si 0.00 0.00 2.65"}}, "added, as an interstitial": {"solution energy, eV": {"r²SCAN": -0.49, "PBEsol": -0.69, "RPBE": -0.5, "optB86b-vdW": -0.53}, "agreement": "r²SCAN, PBEsol, RPBE and optB86b-vdW put it from -0.69 to -0.49 eV, a spread of 41% of r²SCAN's value.", "in r²SCAN": {"form": "The guest lies off the sites, 2.33 Å from the nearest.", "guest's nearest atoms' distances, Å": {"Si": [2.43, 2.43, 2.43, 2.43, 2.43, 2.43, 2.43, 2.43], "Ni": [2.76, 2.76, 2.76, 2.76, 2.76, 2.76]}, "guest's Bader charge, e": 0.78, "guest's Bader volume, Å³": 9.0, "guest's moment, μB": 0.0, "relaxation volume, Å³": 7.8, "atoms around the guest (x y z from it, Å)": "Si -1.40 -1.40 -1.40; Si 1.40 -1.40 -1.40; Si 1.40 -1.41 1.40; Si -1.40 -1.40 1.40; Si -1.40 1.40 -1.40; Si 1.40 1.40 -1.41; Si 1.40 1.40 1.40; Si -1.41 1.40 1.40; Ni 0.00 2.76 0.00; Ni 2.76 0.00 0.00; Ni 0.00 0.00 2.76; Ni 0.00 0.00 -2.76; Ni -2.76 0.00 0.00; Ni 0.00 -2.76 0.00", "strain energy of the fixed cell, eV": 0.01}}}, "compared": {"Ni-rich (where Si vacancies cost nothing)": {"lowest of these sites": {"r²SCAN": "interstitial", "PBEsol": "interstitial", "RPBE": "interstitial", "optB86b-vdW": "interstitial"}, "each route's highest saddle over the guest on its lowest site, eV": {"as an interstitial": {"r²SCAN": 5.54, "PBEsol": 5.51, "RPBE": 4.94, "optB86b-vdW": 5.24}}}, "Si-rich": {"lowest of these sites": {"r²SCAN": "interstitial", "PBEsol": "interstitial", "RPBE": "interstitial", "optB86b-vdW": "interstitial"}, "each route's highest saddle over the guest on its lowest site, eV": {"as an interstitial": {"r²SCAN": 5.54, "PBEsol": 5.51, "RPBE": 4.94, "optB86b-vdW": 5.24}}}}, "notes_on_the_results": {"doubts": ["The route as an interstitial has doubts, which its own record lists."]}, "run_times": ["r²SCAN relaxation of the perfect supercell, in our DFT code (192 atoms): 103 s on 16 vCPUs (AMD EPYC).", "r²SCAN single points at the full cutoff, on the fine mesh with a search for lower electronic states, and on the coarse mesh, in our DFT code, 5 runs (192 to 193 atoms): 49 to 70 s each on one H100.", "single points in PBEsol, RPBE, optB86b-vdW, in our DFT code, 4 runs (192 to 193 atoms): 13 to 67 s each on one H100.", "relaxations of a reference crystal or molecule in each functional, in our DFT code, 8 runs (1 to 8 atoms): 6 to 19 s each on 8 vCPUs (AMD EPYC).", "a search for single sites' forms with the learned potential PET-MAD-S 1.6, which only proposes structures, 2 runs (192 atoms): 134 to 181 s each on 8 vCPUs (Intel Xeon).", "r²SCAN relaxations of one site, in our DFT code, 2 runs (192 atoms): 567 to 979 s each on 8 vCPUs (AMD EPYC 9755, Intel Xeon 6975P-C).", "a search for forms and paths with the learned potential PET-MAD-S 1.6, which only proposes structures, 2 runs (193 atoms): 2,933 to 3,217 s each on 16 vCPUs (AMD EPYC, Intel Xeon).", "a stretch of the search for the lowest path, which is many r²SCAN relaxations and elastic bands, in our DFT code, 2 runs (193 atoms): 543 to 1,855 s each on one H100.", "a search for forms and paths with the learned potential PET-OMat-S 1.0, which only proposes structures (193 atoms): 3,617 s on 8 vCPUs (Intel Xeon)."]}